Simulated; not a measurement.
{"property": "nucleation of a metal on a surface: a small cluster", "metal": "Pt", "atoms": 2, "substrate": "bare InP(110)", "series": ["Pt clusters on bare InP(110), by the number of atoms", "Clusters of 2 atoms on bare InP(110), by the metal", "Clusters of 2 Pt atoms, by the substrate"], "slab": "The slab was cut from the bulk crystal, with 5 atomic layers and a bare, relaxed back. The lowest 2 are held. Its cell has 60 atoms.", "method": "Plane-wave PAW DFT, with a dipole correction, a 2×2 k-mesh shifted off Γ and 0.03 eV of Gaussian smearing, from which the energies are extrapolated to none. r²SCAN+rVV10 (cutoff 570 eV) chose the structures. PBEsol (420 eV) and rev-vdW-DF2 (420 eV) relaxed those again wherever they give a value, with no wider search. All are on r²SCAN+rVV10's lattice. HSE06+D3(BJ) (420 eV) gives single points on r²SCAN+rVV10's structures. In the DFT code each final energy had a search for lower electronic states with collinear spins, which doesn't try every magnetic order. There is no spin–orbit, zero-point or thermal term, and no vibrations were calculated. The free atom is in each method's lowest state, which needn't be the real atom's.", "search": "The learned potentials PET-MAD-S v1.6.0 and PET-OMat-S v1.0.0 (with D3) and a third one relaxed 486 random, grown and altered starts, some of them as deep as the lone adatom, and any that split or came within 4.3 Å of its periodic image was dropped. r²SCAN+rVV10 at 450 eV on a 1×1 k-mesh shifted off Γ began to relax 16 of their low structures, and went on with 6, of which 3 had the full settings. A potential also chose some of the relaxations' steps, but every structure here ends on DFT's own forces (at most 0.06 eV/Å, or 0.08 in the other relaxed methods). The lone adatom was relaxed from a structure that another search had found.", "definitions": "On the learned potentials most of this metal's clusters break bonds of this surface, so flat and heaped ones aren't compared. The energies are of the lowest structure that was met by relaxing clusters onto the surface, and include any reaction, so the binding against free atoms is only a lower bound. A positive binding is a gain.", "known_errors": "This method missed our own marks against measurements. In r²SCAN+rVV10, dimers' binding on metals had a median error of 47% (0.09 eV; always guessing the measured median gives 34%), too strong in 6 of 14, with the right sign in 10 of 11 changes over 0.1 eV. Lone atoms' binding, nearly all on metals, had a median error of 26% (0.53 eV; always guessing the measured median gives 15%), too strong in 21 of 26, with the right sign in 48 of 62 changes over 0.1 eV. Whether the flat cluster of six is the lower gave the observed wetting in 50 of 59 pairs, and wrongly said 'wets' in 9 and 'does not wet' in 0, while guessing that metals alone are wetted gets 50. No nitride, silica or passivated face was among these. A search of twice the effort from another seed, on 5 random pairs of this sort, ended over 0.1 eV lower for 3 of 10 structures and as much higher for 1 (by at most 0.6 eV, or 4% of that one's binding against free atoms).", "doubts": ["Some of these results are doubtful; see the notes after them."], "energies_eV": {"binding per atom, against lone adatoms": {"r²SCAN+rVV10": 0.12, "PBEsol": 0.05, "rev-vdW-DF2": -0.03, "HSE06+D3(BJ)": 0.18}, "energy per atom over the bulk metal": {"r²SCAN+rVV10": 0.34, "PBEsol": 0.16, "rev-vdW-DF2": 0.16}, "binding per atom, against free atoms": {"r²SCAN+rVV10": 5.77, "PBEsol": 6.26, "rev-vdW-DF2": 5.75, "HSE06+D3(BJ)": 5.39}}, "agreement_on_the_sign": {"binding per atom, against lone adatoms": "too close to tell, as a value is within 0.04 eV of zero"}, "structures_in_r²SCAN+rVV10": {"surface_cell_ang": [[12.49, 0.0], [0.0, 11.77]], "lowest": {"shape": "a line", "distances_between_neighbours_ang": [2.68], "each_atom's_nearest_in_the_slab_ang": ["P 2.29, P 2.30, P 2.34", "P 2.26, P 2.39, In 2.55"], "heights_over_the_clean_slab's_highest_atom_but_H_ang": [-0.62, -1.04], "slab_bonds_parted": {"In–P": 4}, "largest_move_of_a_slab_atom_but_H_ang": 2.98, "bader_charge_e": -0.98, "atoms'_Hirshfeld_moments_muB": [0.0, 0.0], "moment_of_the_cell_muB": 0.0, "highest_filled_and_lowest_empty_level_on_the_mesh_from_the_vacuum_eV": [-4.89, -4.05], "binding_within_the_cluster_lifted_off_and_frozen_eV": 2.77, "binding_of_that_frozen_cluster_to_the_slab_eV": 8.77, "distance_to_its_periodic_image_ang": 10.0, "atoms_from_its_middle_ang": ["Pt -1.27 0.37 0.21", "Pt 1.27 -0.37 -0.21"], "nearest_slab_atoms_ang": ["P 2.73 -1.45 -1.56", "P -3.24 1.41 0.72", "P -1.59 -1.26 -1.38", "P 0.58 1.68 0.80", "In 3.09 1.08 0.84", "In -0.41 -1.60 1.99", "In 0.52 -2.84 -1.47"]}}, "states_in_HSE06+D3(BJ)": {"lowest": {"moment_of_the_cell_muB": 0.0, "highest_filled_and_lowest_empty_level_on_the_mesh_from_the_vacuum_eV": [-5.02, -3.83]}, "clean slab": {"band_edges_from_the_vacuum_on_a_2x2_mesh_through_Gamma_eV": [-5.6, -3.9]}}, "lone_adatom": {"binding_against_the_free_atom_eV": {"r²SCAN+rVV10": 5.65, "PBEsol": 6.21, "rev-vdW-DF2": 5.78, "HSE06+D3(BJ)": 5.21}, "in_r²SCAN+rVV10": {"each_atom's_nearest_in_the_slab_ang": ["P 2.26, P 2.27, P 2.27"], "heights_over_the_clean_slab's_highest_atom_but_H_ang": [-0.62], "slab_bonds_parted": {"In–P": 2}, "largest_move_of_a_slab_atom_but_H_ang": 2.9, "bader_charge_e": -0.49, "atoms'_Hirshfeld_moments_muB": [0.0], "moment_of_the_cell_muB": 0.0, "highest_filled_and_lowest_empty_level_on_the_mesh_from_the_vacuum_eV": [-4.93, -3.9]}}, "free_atom's_unpaired_electrons": {"r²SCAN+rVV10": 2.0, "PBEsol": 2.0, "rev-vdW-DF2": 2.0, "HSE06+D3(BJ)": 2.0}, "bulk_metal_cohesive_energy_eV": {"r²SCAN+rVV10": 6.11, "PBEsol": 6.41, "rev-vdW-DF2": 5.9}, "clean_slab_in_r²SCAN+rVV10": {"band_edges_from_the_vacuum_on_a_2x2_mesh_through_Gamma_eV": [-5.41, -4.07]}, "notes_on_the_results": {"doubts": ["The lone adatom lies 0.6 Å below the slab's highest atom but H, and so in the surface or a hollow of it.", "Under the lowest cluster, a slab atom over 4.5 Å away moved by 0.6 Å, so its energy may include a change of the surface itself.", "An atom of the lowest cluster lies 1.0 Å below the slab's highest atom but H, and so in the surface or a hollow of it.", "On the learned potentials, bonds of the slab parted under 84% of the clusters of four that were let down on it. Such structures are many, so a lower one may well have been missed, for the lone adatom too.", "The program questioned the state or energy of the lone adatom in HSE06+D3(BJ) (dispersion_reference_change), the free atom in PBEsol (fractionally_occupied_shell) and the free atom in rev-vdW-DF2 (fractionally_occupied_shell)."]}, "run_times": ["relaxations with a learned potential, and not DFT, 3 runs (61 to 62 atoms): 6 to 11 s each on one shared H100.", "search for a cluster's structures on the learned potential PET-MAD-S v1.6.0, 2 runs (61 to 62 atoms): 223 to 327 s each on 8 vCPUs (AMD EPYC, Intel Xeon).", "search for a cluster's structures on the learned potential PET-OMat-S v1.0.0, 2 runs (61 to 62 atoms): 173 to 476 s each on 8 vCPUs (AMD EPYC).", "r²SCAN+rVV10 points of a first look at a cluster, in the DFT code, 7 runs (61 to 62 atoms): 11 to 34 s each on one H100.", "r²SCAN+rVV10 points of a first look at a cluster (first steps chosen on PET-MAD-S v1.6.0, corrected to them), in the DFT code, 10 runs (61 to 62 atoms): 18 to 32 s each on one H100.", "r²SCAN+rVV10 points of a first look at a cluster (first steps chosen on PET-OMat-S v1.0.0, corrected to them), in the DFT code, 7 runs (61 to 62 atoms): 16 to 24 s each on one H100.", "r²SCAN+rVV10 points that relax a cluster, in the DFT code, 4 runs (61 to 62 atoms): 8 to 13 s each on one H100.", "r²SCAN+rVV10 points that relax a cluster (first steps chosen on PET-MAD-S v1.6.0, corrected to them), in the DFT code, 3 runs (61 to 62 atoms): 14 to 28 s each on one H100.", "r²SCAN+rVV10 points that relax a cluster, with the search for lower states, in the DFT code, 2 runs (61 to 62 atoms): 19 to 21 s each on one H100.", "r²SCAN+rVV10 points that relax a cluster, with the search for lower states (first steps chosen on PET-MAD-S v1.6.0, corrected to them), in the DFT code, 2 runs (61 to 62 atoms): 29 to 30 s each on one H100.", "search for a cluster's structures at the lone adatom's depth, on the learned potential PET-MAD-S v1.6.0, 2 runs (62 atoms): 122 to 228 s each on 16 vCPUs (AMD EPYC).", "search for a cluster's structures at the lone adatom's depth, on the learned potential PET-OMat-S v1.0.0, 2 runs (62 atoms): 77 to 90 s each on 16 vCPUs (AMD EPYC, Intel Xeon).", "r²SCAN+rVV10 points that relax a cluster (first steps chosen on PET-OMat-S v1.0.0, corrected to them), in the DFT code, 3 runs (61 to 62 atoms): 18 to 54 s each on one H100.", "r²SCAN+rVV10 points that relax a cluster, with the search for lower states (first steps chosen on PET-OMat-S v1.0.0, corrected to them), in the DFT code (62 atoms): 32 s on one H100.", "PBEsol points that relax a cluster, with the search for lower states (first steps chosen on PET-OMat-S v1.0.0, corrected to them), in the DFT code (62 atoms): 33 s on one H100.", "rev-vdW-DF2 points that relax a cluster, with the search for lower states (first steps chosen on PET-OMat-S v1.0.0, corrected to them), in the DFT code (62 atoms): 39 s on one H100.", "HSE06+D3(BJ) single point of a cluster on its slab, with the search for lower states, in the DFT code, 3 runs (61 to 62 atoms): 33 to 45 s each on one H100.", "r²SCAN+rVV10 single points of a cluster lifted off its slab, with the search for lower states, in the DFT code (2 atoms): 14 s on one H100.", "r²SCAN+rVV10 relaxation of a clean slab (60 atoms): 79 s on 16 vCPUs (AMD EPYC).", "test of whether clusters break a slab's bonds, on the learned potential PET-MAD-S v1.6.0 (64 atoms): 165 s on 4 vCPUs (AMD EPYC).", "test of whether clusters break a slab's bonds, on the learned potential PET-OMat-S v1.0.0 (64 atoms): 149 s on 4 vCPUs (AMD EPYC).", "drawing of a cluster's random starts, 5 runs (61 to 63 atoms): 2 to 4 s each on 4 vCPUs (Intel Xeon).", "PBEsol relaxation of a clean slab, 2 runs (60 atoms): 11 to 75 s each on 16 vCPUs (AMD EPYC).", "PBEsol points that relax a cluster, with the search for lower states (first steps chosen on PET-MAD-S v1.6.0, corrected to them), in the DFT code (61 atoms): 35 s on one H100.", "rev-vdW-DF2 relaxation of a clean slab, 2 runs (60 atoms): 16 to 112 s each on 16 vCPUs (AMD EPYC).", "rev-vdW-DF2 points that relax a cluster, with the search for lower states (first steps chosen on PET-MAD-S v1.6.0, corrected to them), in the DFT code (61 atoms): 26 s on one H100.", "PBEsol points that relax a cluster, with the search for lower states, in the DFT code (61 atoms): 17 s on one H100.", "rev-vdW-DF2 points that relax a cluster, with the search for lower states, in the DFT code (61 atoms): 18 s on one H100.", "r²SCAN+rVV10 single point of a clean slab, with the search for lower states, in the DFT code (60 atoms): 81 s on 16 vCPUs (AMD EPYC).", "r²SCAN+rVV10 states of a free atom in the DFT code (1 atoms): 323 s on 8 vCPUs (AMD EPYC).", "r²SCAN+rVV10 relaxation of a bulk metal in the DFT code (1 atoms): 10 s on 8 vCPUs (AMD EPYC).", "r²SCAN+rVV10 single point of a clean slab, for its band edges, in the DFT code (60 atoms): 10 s on one H200.", "PBEsol single point of a clean slab, with the search for lower states, in the DFT code (60 atoms): 40 s on 16 vCPUs (AMD EPYC).", "PBEsol states of a free atom in the DFT code (1 atoms): 16 s on 8 vCPUs (AMD EPYC).", "PBEsol relaxation of a bulk metal in the DFT code (1 atoms): 7 s on 8 vCPUs (AMD EPYC).", "rev-vdW-DF2 single point of a clean slab, with the search for lower states, in the DFT code (60 atoms): 50 s on 16 vCPUs (AMD EPYC).", "rev-vdW-DF2 states of a free atom in the DFT code (1 atoms): 41 s on 8 vCPUs (AMD EPYC).", "rev-vdW-DF2 relaxation of a bulk metal in the DFT code (1 atoms): 9 s on 8 vCPUs (AMD EPYC).", "HSE06+D3(BJ) single point of a clean slab, with the search for lower states, in the DFT code (60 atoms): 35 s on one H200.", "HSE06+D3(BJ) states of a free atom in the DFT code (1 atoms): 63 s on 8 vCPUs (AMD EPYC).", "HSE06+D3(BJ) single point of a clean slab, for its band edges, in the DFT code (60 atoms): 12 s on one H200."]}